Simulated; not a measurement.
{"material": "F-43m GaAs(110) on Pmc2₁ AlGaN₂(100) [wurtzite (11-20)]", "family": "junctions of semiconductors and insulators", "design": {"substrate": "AlGaN2", "film": "GaAs", "fit": 1}, "method": "One abrupt interface between two stoichiometric slabs in vacuum, at 0 K, with the film strained to the substrate. Indices are on the axes of each space group's standard setting. Each crystal was relaxed beforehand in r²SCAN+rVV10 in VASP. The learned potential PET-MAD ranked its faces and endings, and with D3 chose the arrangement, and but for magnetic metals and some other magnets set the film's thinning and inner displacements and each slab's far face, which DFT holds as they are. r²SCAN+rVV10 in our DFT code (PAW, 480 eV, dipole correction) relaxed up to 6 Å on each side of the interface, and the same atoms of each slab alone, for up to three pairs of endings. The values are those of the pair with the highest work of separation less the cost of its two cuts, which is the potential's less what the bare slabs gain in DFT. Band edges are those of the unstrained bulk crystals in HSE06, plus any spin–orbit shift from r²SCAN in VASP, lined up by the atoms' potentials in each slab's middle, and followed to the interface along any field there.", "check_against_measurements": {"summary": "The valence offsets were compared with published measurements on 103 pairs, whatever face was measured, and the conduction offsets on 40, many of them derived from measured gaps. They were 0.91 and 0.93 eV off (root mean square). Half of the valence offsets were within 0.38 eV, but 19 missed by over 1 eV, and the worst by 3.9 eV. Sorted afterwards, those with a face that is said to be made neutral by a partly filled plane, or with a warning of a field, did no better than predicting no change, and those with a gap of over 6 eV were about 1.2 eV off. The work and the dipole are unchecked. About a fifth of the library was added after this comparison: most of its magnets, ordered alloys and semimetals, every crystal of over 24 atoms, and those with Pr, Nd or a noble gas.", "properties": {"valence offset": {"bar": "missed, with a mean error in a change of 0.92 eV, against a bar of 0.35 and 1.76 for predicting no change", "least_change_taken_as_resolved": "0.95 eV"}, "conduction offset": {"bar": "missed, with a mean error in a change of 0.70 eV, against a bar of 0.35 and 1.42 for predicting no change", "least_change_taken_as_resolved": "0.95 eV"}}}, "known_limit": "Our DFT code often warns that a k-mesh, which is shifted off Γ, lacks the crystal's symmetry. For 107 bulk crystals with that warning, the HSE06 gaps were within 0.1 eV of VASP's. Its effect on the slabs is untested.", "warnings": ["Under this face, AlGaN₂'s ordered cell has planes with unlike shares of Ga and Al, where a random alloy's are alike. So its bare levels and the values belong to this ordering and ending, and needn't be the alloy's.", "AlGaN₂ is a small ordered cell, which stands for a crystal whose mixed atoms are usually disordered. Its gap and band edges may differ from a random one's by a few tenths of an eV.", "Nothing tests how far the two crystals would react in time, or whether this interface could be grown. Other faces, endings or oxygen contents can give very different values."], "substrate": {"formula": "AlGaN2", "space_group": "Pmc2_1", "lattice_lengths_A": [3.141, 5.435, 5.088], "face": "(100)", "cells_in_the_ending": 1, "outer_planes_before_relaxing": "Ga₂N₂, Al₂N₂ at 1.6 Å", "on_the_relaxed_bare_face": "each element's outermost atom lies at a depth of 0.0 Å for N, 0.2 Å for Ga and 1.5 Å for Al", "hse06_gap_eV": 4.39, "r2scan_rvv10_gap_without_spin_orbit_coupling_eV": 3.55, "spin_orbit_coupling_included": true, "bare_ionisation_energy_eV": 6.97, "bare_electron_affinity_eV": 2.58}, "film": {"formula": "GaAs", "space_group": "F-43m", "lattice_lengths_A": [5.65, 5.65, 5.65], "face": "(110)", "cells_in_the_ending": 1, "outer_planes_before_relaxing": "GaAs, GaAs at 2.0 Å", "on_the_relaxed_bare_face": "each element's outermost atom lies at a depth of 0.0 Å for As and 0.7 Å for Ga", "note": "The lattice lengths are the unstrained crystal's, and the bare levels the strained film's.", "hse06_gap_eV": 1.31, "r2scan_rvv10_gap_without_spin_orbit_coupling_eV": 1.02, "spin_orbit_coupling_included": true, "bare_ionisation_energy_eV": 5.07, "bare_electron_affinity_eV": 3.77}, "fit": "4 cells of GaAs(110) on 3 of AlGaN₂(100), with [001] along [010], in 83.0 Å² and 240 atoms; the film is strained by −3.8% and −4.5% in the plane and +2.5% along its normal", "values": {"valence_offset_eV": 1.95, "conduction_offset_eV": -1.13, "work_of_separation_J_per_m2": 1.16, "shortest_distance_across_A": 1.93, "interface_dipole_eV": 0.05, "alignment": "straddling (type I), with the lower conduction edge in GaAs and the higher valence edge in GaAs"}, "standard_errors": {}, "definitions": {"valence_offset_eV": "The film's valence edge less the substrate's.", "conduction_offset_eV": "The film's conduction edge less the substrate's.", "work_of_separation_J_per_m2": "The energy to part the interface into two relaxed slabs, with the film still strained.", "shortest_distance_across_A": "The shortest distance between an atom of the substrate and one of the film.", "interface_dipole_eV": "How far joining raises the film's levels against the substrate's, from where a common vacuum level puts them."}, "search": ["the learned potential PET-MAD, with D3's dispersion, relaxed 32 placings of 2 pairs of endings, and has a work of separation of 1.10 J/m² for this one", "AlGaN₂ ends, before relaxing and in one cell of its face, in Ga₂N₂, Al₂N₂ at 1.6 Å", "GaAs ends, before relaxing and in one cell of its face, in GaAs, GaAs at 2.0 Å", "AlGaN₂'s indices are on its ordered cell's axes, and its (100) is the (11-20) face of its parent wurtzite"], "other_endings": ["in the same DFT with AlGaN₂ ending in Al₂N₂, Ga₂N₂ at 1.6 Å, which ranks 0.13 J/m² behind: valence offset +2.19 eV, conduction offset −0.89 eV, dipole +0.58 eV and work of separation 1.04 J/m², with a bare ionisation energy of 6.69 eV for AlGaN₂ and Ga–N nearest across (its joined cell's furthest atom, of As, moved 0.64 Å)"], "bonding": "shortest distance across 1.93 Å (Ga–N, the film's atom first); contacts within 1.17 times their covalent radii and 0.7 Å of both atoms' shortest: Ga–N 3.6 per nm² at 1.93–2.07 Å, As–N 2.4 per nm² at 1.98–1.99 Å, Ga–Ga 2.4 per nm² at 2.33–2.40 Å, As–Ga 3.6 per nm² at 2.39–2.45 Å", "structure": {"cell_A": [[0.0, 5.435, 0.0], [-15.263, 0.0, 0.0], [0.0, 0.0, 56.0]], "symbols": "Al Al N N Ga Ga N N Al Al N N Ga Ga N N Al Al N N Ga Ga N N Al Al N N Ga Ga N N Al Al N N Ga Ga N N Al Al N N Ga Ga N N Al Al N N Ga Ga N N Al Al N N Ga Ga N N Al Al N N Ga Ga N N Al Al N N Ga Ga N N Al Al N N Ga Ga N N Al Al N N Ga Ga N N Al Al N N Ga Ga N N Al Al N N Ga Ga N N Al Al N N Ga Ga N N Al Al N N Ga Ga N N Al Al N N Ga Ga N N Al Al N N Ga Ga N N Ga As Ga As Ga As Ga As Ga As Ga As Ga As Ga As Ga As Ga As Ga As Ga As Ga As Ga As Ga As Ga As Ga As Ga As Ga As Ga As Ga As Ga As Ga As Ga As Ga As Ga As Ga As Ga As Ga As Ga As Ga As Ga As Ga As Ga As Ga As Ga As Ga As Ga As Ga As Ga As Ga As Ga As Ga As Ga As Ga As Ga As Ga As Ga As", "substrate_atoms": 144, "positions_from_the_learned_potential_A": [[-7.73, 3.44, 7.25], [-5.18, 1.99, 7.25], [-9.49, 3.59, 7.03], [-6.94, 1.84, 7.03], [-5.08, 4.53, 8.55], [-7.62, 0.9, 8.55], [-7.04, 4.5, 8.6], [-9.58, 0.94, 8.6], [-7.63, 3.61, 10.19], [-5.09, 1.82, 10.19], [-9.53, 3.59, 10.17], [-6.98, 1.84, 10.17], [-5.08, 4.52, 11.74], [-7.63, 0.91, 11.74], [-7.04, 4.49, 11.75], [-9.59, 0.94, 11.75], [-7.63, 3.62, 13.31], [-5.09, 1.82, 13.31], [-9.52, 3.58, 13.31], [-6.98, 1.85, 13.31], [-5.09, 4.52, 14.88], [-7.63, 0.92, 14.88], [-7.05, 4.49, 14.88], [-9.6, 0.94, 14.88], [-7.63, 3.62, 16.45], [-5.09, 1.82, 16.45], [-9.52, 3.58, 16.45], [-6.98, 1.85, 16.45], [-5.09, 4.52, 18.02], [-7.63, 0.92, 18.02], [-7.05, 4.49, 18.02], [-9.6, 0.94, 18.02], [-7.64, 3.61, 19.6], [-5.1, 1.81, 19.59], [-9.52, 3.58, 19.59], [-6.98, 1.84, 19.63], [-5.11, 4.54, 21.13], [-7.66, 0.9, 21.2], [-7.05, 4.47, 21.23], [-9.59, 0.93, 21.1], [-7.66, 3.56, 22.8], [-5.08, 1.87, 22.75], [-9.53, 3.52, 22.71], [-6.94, 1.81, 22.84], [-5.07, 4.7, 24.12], [-7.83, 0.81, 24.31], [-6.92, 4.48, 24.38], [-9.65, 0.75, 24.03], [-2.64, 3.44, 7.25], [-0.09, 1.99, 7.25], [-4.4, 3.59, 7.03], [-1.85, 1.84, 7.03], [-15.25, 4.53, 8.55], [-2.53, 0.9, 8.55], [-1.95, 4.5, 8.6], [-4.49, 0.94, 8.6], [-2.54, 3.61, 10.19], [-15.26, 1.82, 10.19], [-4.44, 3.59, 10.17], [-1.89, 1.84, 10.17], [-15.26, 4.52, 11.74], [-2.54, 0.91, 11.74], [-1.96, 4.49, 11.75], [-4.5, 0.94, 11.75], [-2.54, 3.62, 13.31], [-0.0, 1.82, 13.31], [-4.43, 3.58, 13.31], [-1.89, 1.85, 13.31], [-0.0, 4.52, 14.88], [-2.55, 0.92, 14.88], [-1.96, 4.49, 14.88], [-4.51, 0.94, 14.88], [-2.54, 3.62, 16.45], [-0.0, 1.82, 16.45], [-4.43, 3.58, 16.45], [-1.89, 1.85, 16.45], [-0.0, 4.52, 18.02], [-2.55, 0.92, 18.02], [-1.96, 4.49, 18.02], [-4.51, 0.94, 18.02], [-2.55, 3.61, 19.57], [-15.26, 1.82, 19.57], [-4.44, 3.58, 19.61], [-1.9, 1.85, 19.6], [-0.01, 4.54, 21.12], [-2.55, 0.9, 21.13], [-1.97, 4.48, 21.15], [-4.51, 0.96, 21.21], [-2.49, 3.58, 22.69], [-15.26, 1.86, 22.67], [-4.39, 3.62, 22.76], [-1.88, 1.82, 22.71], [-15.17, 4.49, 24.31], [-2.36, 0.82, 24.28], [-1.89, 4.41, 24.25], [-4.32, 1.01, 24.36], [-12.81, 3.44, 7.25], [-10.27, 1.99, 7.25], [-14.57, 3.59, 7.03], [-12.03, 1.84, 7.03], [-10.17, 4.53, 8.55], [-12.71, 0.9, 8.55], [-12.12, 4.5, 8.6], [-14.67, 0.94, 8.6], [-12.72, 3.61, 10.19], [-10.17, 1.82, 10.19], [-14.61, 3.59, 10.17], [-12.07, 1.84, 10.17], [-10.17, 4.52, 11.74], [-12.72, 0.91, 11.74], [-12.13, 4.49, 11.75], [-14.68, 0.94, 11.75], [-12.72, 3.62, 13.31], [-10.18, 1.82, 13.31], [-14.61, 3.58, 13.31], [-12.06, 1.85, 13.31], [-10.18, 4.52, 14.88], [-12.72, 0.92, 14.88], [-12.14, 4.49, 14.88], [-14.68, 0.94, 14.88], [-12.72, 3.62, 16.45], [-10.18, 1.82, 16.45], [-14.61, 3.58, 16.45], [-12.06, 1.85, 16.45], [-10.18, 4.52, 18.02], [-12.72, 0.92, 18.02], [-12.14, 4.49, 18.02], [-14.68, 0.94, 18.02], [-12.72, 3.62, 19.58], [-10.18, 1.82, 19.57], [-14.61, 3.59, 19.58], [-12.07, 1.86, 19.59], [-10.16, 4.51, 21.17], [-12.72, 0.91, 21.14], [-12.13, 4.5, 21.15], [-14.68, 0.95, 21.15], [-12.75, 3.64, 22.69], [-10.22, 1.78, 22.68], [-14.64, 3.61, 22.67], [-12.12, 1.87, 22.72], [-10.29, 4.48, 24.3], [-12.68, 0.95, 24.32], [-12.27, 4.52, 24.27], [-14.73, 1.04, 24.29], [-0.41, 0.24, 48.26], [-13.77, 4.46, 48.97], [-13.76, 3.4, 46.74], [-0.41, 1.96, 46.59], [-0.41, 0.65, 44.56], [-13.76, 4.65, 44.61], [-13.76, 3.38, 42.54], [-0.4, 1.96, 42.54], [-0.4, 0.67, 40.49], [-13.76, 4.68, 40.49], [-13.76, 3.38, 38.44], [-0.4, 1.96, 38.44], [-0.4, 0.67, 36.39], [-13.76, 4.68, 36.39], [-13.76, 3.38, 34.35], [-0.4, 1.96, 34.35], [-0.4, 0.67, 32.3], [-13.76, 4.68, 32.3], [-13.79, 3.37, 30.25], [-0.44, 1.96, 30.18], [-0.34, 0.61, 28.13], [-13.75, 4.61, 28.17], [-13.42, 3.77, 25.82], [-0.57, 1.57, 25.81], [-4.23, 0.24, 48.26], [-2.32, 4.46, 48.97], [-2.32, 3.4, 46.74], [-4.22, 1.96, 46.59], [-4.22, 0.65, 44.56], [-2.31, 4.65, 44.61], [-2.31, 3.38, 42.54], [-4.22, 1.96, 42.54], [-4.22, 0.67, 40.49], [-2.31, 4.68, 40.49], [-2.31, 3.38, 38.44], [-4.22, 1.96, 38.44], [-4.22, 0.67, 36.39], [-2.31, 4.68, 36.39], [-2.31, 3.38, 34.35], [-4.22, 1.96, 34.35], [-4.22, 0.67, 32.3], [-2.31, 4.68, 32.3], [-2.32, 3.43, 30.2], [-4.19, 1.94, 30.2], [-4.22, 0.79, 28.05], [-2.33, 4.7, 28.05], [-2.18, 3.48, 25.91], [-4.4, 2.21, 25.92], [-8.04, 0.24, 48.26], [-6.14, 4.46, 48.97], [-6.13, 3.4, 46.74], [-8.04, 1.96, 46.59], [-8.04, 0.65, 44.56], [-6.13, 4.65, 44.61], [-6.13, 3.38, 42.54], [-8.04, 1.96, 42.54], [-8.04, 0.67, 40.49], [-6.13, 4.68, 40.49], [-6.13, 3.38, 38.44], [-8.04, 1.96, 38.44], [-8.04, 0.67, 36.39], [-6.13, 4.68, 36.39], [-6.13, 3.38, 34.35], [-8.04, 1.96, 34.35], [-8.04, 0.67, 32.3], [-6.13, 4.68, 32.3], [-6.08, 3.38, 30.24], [-8.02, 2.02, 30.33], [-8.05, 0.56, 28.46], [-6.06, 4.72, 28.19], [-6.6, 3.58, 26.12], [-8.05, 1.83, 26.47], [-11.86, 0.24, 48.26], [-9.95, 4.46, 48.97], [-9.95, 3.4, 46.74], [-11.86, 1.96, 46.59], [-11.85, 0.65, 44.56], [-9.94, 4.65, 44.61], [-9.94, 3.38, 42.54], [-11.85, 1.96, 42.54], [-11.85, 0.67, 40.49], [-9.94, 4.68, 40.49], [-9.94, 3.38, 38.44], [-11.85, 1.96, 38.44], [-11.85, 0.67, 36.39], [-9.94, 4.68, 36.39], [-9.94, 3.38, 34.35], [-11.85, 1.96, 34.35], [-11.85, 0.67, 32.3], [-9.94, 4.68, 32.3], [-9.97, 3.39, 30.28], [-11.87, 1.98, 30.32], [-11.9, 0.62, 28.35], [-9.98, 4.64, 28.26], [-9.96, 3.2, 26.24], [-12.0, 1.95, 26.38]], "relaxed_positions_A": [[-7.73, 3.44, 7.25], [-5.18, 1.99, 7.25], [-9.49, 3.59, 7.03], [-6.94, 1.84, 7.03], [-5.08, 4.53, 8.55], [-7.62, 0.9, 8.55], [-7.04, 4.5, 8.6], [-9.58, 0.94, 8.6], [-7.63, 3.61, 10.19], [-5.09, 1.82, 10.19], [-9.53, 3.59, 10.17], [-6.98, 1.84, 10.17], [-5.08, 4.52, 11.74], [-7.63, 0.91, 11.74], [-7.04, 4.49, 11.75], [-9.59, 0.94, 11.75], [-7.63, 3.62, 13.31], [-5.09, 1.82, 13.31], [-9.52, 3.58, 13.31], [-6.98, 1.85, 13.31], [-5.09, 4.52, 14.88], [-7.63, 0.92, 14.88], [-7.05, 4.49, 14.88], [-9.6, 0.94, 14.88], [-7.63, 3.62, 16.45], [-5.09, 1.82, 16.45], [-9.52, 3.58, 16.45], [-6.98, 1.85, 16.45], [-5.09, 4.52, 18.02], [-7.63, 0.92, 18.02], [-7.05, 4.49, 18.02], [-9.6, 0.94, 18.02], [-7.64, 3.61, 19.62], [-5.1, 1.81, 19.61], [-9.52, 3.59, 19.58], [-6.98, 1.84, 19.62], [-5.11, 4.54, 21.16], [-7.66, 0.91, 21.22], [-7.05, 4.47, 21.23], [-9.59, 0.93, 21.09], [-7.66, 3.57, 22.82], [-5.07, 1.86, 22.78], [-9.53, 3.52, 22.7], [-6.94, 1.81, 22.84], [-5.05, 4.68, 24.18], [-7.83, 0.81, 24.32], [-6.91, 4.48, 24.39], [-9.63, 0.75, 24.0], [-2.64, 3.44, 7.25], [-0.09, 1.99, 7.25], [-4.4, 3.59, 7.03], [-1.85, 1.84, 7.03], [-15.25, 4.53, 8.55], [-2.53, 0.9, 8.55], [-1.95, 4.5, 8.6], [-4.49, 0.94, 8.6], [-2.54, 3.61, 10.19], [-15.26, 1.82, 10.19], [-4.44, 3.59, 10.17], [-1.89, 1.84, 10.17], [-15.26, 4.52, 11.74], [-2.54, 0.91, 11.74], [-1.96, 4.49, 11.75], [-4.5, 0.94, 11.75], [-2.54, 3.62, 13.31], [-0.0, 1.82, 13.31], [-4.43, 3.58, 13.31], [-1.89, 1.85, 13.31], [-0.0, 4.52, 14.88], [-2.55, 0.92, 14.88], [-1.96, 4.49, 14.88], [-4.51, 0.94, 14.88], [-2.54, 3.62, 16.45], [-0.0, 1.82, 16.45], [-4.43, 3.58, 16.45], [-1.89, 1.85, 16.45], [-0.0, 4.52, 18.02], [-2.55, 0.92, 18.02], [-1.96, 4.49, 18.02], [-4.51, 0.94, 18.02], [-2.55, 3.61, 19.59], [-15.26, 1.82, 19.58], [-4.44, 3.59, 19.61], [-1.9, 1.84, 19.59], [-0.0, 4.54, 21.13], [-2.54, 0.89, 21.15], [-1.96, 4.48, 21.15], [-4.5, 0.96, 21.21], [-2.48, 3.57, 22.71], [-15.25, 1.85, 22.69], [-4.38, 3.62, 22.76], [-1.87, 1.8, 22.71], [-15.14, 4.47, 24.34], [-2.34, 0.8, 24.31], [-1.88, 4.38, 24.27], [-4.31, 1.01, 24.39], [-12.81, 3.44, 7.25], [-10.27, 1.99, 7.25], [-14.57, 3.59, 7.03], [-12.03, 1.84, 7.03], [-10.17, 4.53, 8.55], [-12.71, 0.9, 8.55], [-12.12, 4.5, 8.6], [-14.67, 0.94, 8.6], [-12.72, 3.61, 10.19], [-10.17, 1.82, 10.19], [-14.61, 3.59, 10.17], [-12.07, 1.84, 10.17], [-10.17, 4.52, 11.74], [-12.72, 0.91, 11.74], [-12.13, 4.49, 11.75], [-14.68, 0.94, 11.75], [-12.72, 3.62, 13.31], [-10.18, 1.82, 13.31], [-14.61, 3.58, 13.31], [-12.06, 1.85, 13.31], [-10.18, 4.52, 14.88], [-12.72, 0.92, 14.88], [-12.14, 4.49, 14.88], [-14.68, 0.94, 14.88], [-12.72, 3.62, 16.45], [-10.18, 1.82, 16.45], [-14.61, 3.58, 16.45], [-12.06, 1.85, 16.45], [-10.18, 4.52, 18.02], [-12.72, 0.92, 18.02], [-12.14, 4.49, 18.02], [-14.68, 0.94, 18.02], [-12.71, 3.62, 19.59], [-10.18, 1.82, 19.57], [-14.61, 3.59, 19.58], [-12.07, 1.86, 19.58], [-10.16, 4.52, 21.18], [-12.72, 0.91, 21.15], [-12.13, 4.5, 21.15], [-14.68, 0.94, 21.15], [-12.74, 3.64, 22.71], [-10.21, 1.78, 22.68], [-14.64, 3.6, 22.67], [-12.12, 1.87, 22.71], [-10.28, 4.48, 24.32], [-12.68, 0.94, 24.32], [-12.26, 4.52, 24.27], [-14.72, 1.02, 24.31], [-0.41, 0.25, 48.29], [-13.77, 4.47, 49.0], [-13.76, 3.4, 46.77], [-0.41, 1.97, 46.63], [-0.4, 0.65, 44.59], [-13.76, 4.66, 44.65], [-13.76, 3.39, 42.58], [-0.4, 1.97, 42.58], [-0.4, 0.67, 40.53], [-13.76, 4.69, 40.53], [-13.76, 3.39, 38.48], [-0.4, 1.97, 38.48], [-0.4, 0.67, 36.43], [-13.76, 4.69, 36.43], [-13.76, 3.39, 34.38], [-0.4, 1.97, 34.38], [-0.4, 0.67, 32.34], [-13.76, 4.69, 32.33], [-13.78, 3.38, 30.28], [-0.43, 1.96, 30.22], [-0.32, 0.62, 28.16], [-13.75, 4.59, 28.19], [-13.4, 3.78, 25.83], [-0.59, 1.57, 25.84], [-4.23, 0.25, 48.29], [-2.32, 4.47, 49.0], [-2.31, 3.4, 46.77], [-4.22, 1.97, 46.63], [-4.22, 0.65, 44.59], [-2.31, 4.66, 44.65], [-2.31, 3.39, 42.58], [-4.22, 1.97, 42.58], [-4.22, 0.67, 40.53], [-2.31, 4.69, 40.53], [-2.31, 3.39, 38.48], [-4.22, 1.97, 38.48], [-4.22, 0.67, 36.43], [-2.31, 4.69, 36.43], [-2.31, 3.39, 34.38], [-4.22, 1.97, 34.38], [-4.22, 0.67, 32.34], [-2.31, 4.69, 32.33], [-2.31, 3.44, 30.22], [-4.18, 1.96, 30.23], [-4.23, 0.79, 28.09], [-2.32, 4.73, 28.07], [-2.16, 3.47, 25.94], [-4.39, 2.24, 25.95], [-8.04, 0.25, 48.29], [-6.13, 4.47, 49.0], [-6.13, 3.4, 46.77], [-8.04, 1.97, 46.63], [-8.04, 0.65, 44.59], [-6.13, 4.66, 44.65], [-6.13, 3.39, 42.58], [-8.03, 1.97, 42.58], [-8.03, 0.67, 40.53], [-6.13, 4.69, 40.53], [-6.13, 3.39, 38.48], [-8.03, 1.97, 38.48], [-8.03, 0.67, 36.43], [-6.13, 4.69, 36.43], [-6.13, 3.39, 34.38], [-8.03, 1.97, 34.38], [-8.03, 0.67, 32.34], [-6.13, 4.69, 32.33], [-6.08, 3.37, 30.28], [-8.03, 2.01, 30.36], [-8.04, 0.56, 28.48], [-6.05, 4.7, 28.21], [-6.62, 3.58, 26.13], [-8.05, 1.81, 26.48], [-11.86, 0.25, 48.29], [-9.95, 4.47, 49.0], [-9.95, 3.4, 46.77], [-11.85, 1.97, 46.63], [-11.85, 0.65, 44.59], [-9.94, 4.66, 44.65], [-9.94, 3.39, 42.58], [-11.85, 1.97, 42.58], [-11.85, 0.67, 40.53], [-9.94, 4.69, 40.53], [-9.94, 3.39, 38.48], [-11.85, 1.97, 38.48], [-11.85, 0.67, 36.43], [-9.94, 4.69, 36.43], [-9.94, 3.39, 34.38], [-11.85, 1.97, 34.38], [-11.85, 0.67, 32.34], [-9.94, 4.69, 32.33], [-9.97, 3.4, 30.31], [-11.86, 1.97, 30.35], [-11.9, 0.62, 28.37], [-9.98, 4.62, 28.28], [-9.96, 3.21, 26.25], [-11.99, 1.93, 26.38]], "largest_force_eV_per_A": 0.054}, "run_times": ["structure search with the learned potential PET-MAD and D3 (240 atoms): 431 s on 16 vCPUs (Intel Xeon).", "r²SCAN+rVV10 potentials and edges of a bulk crystal in our DFT code, 2 runs (2 to 8 atoms): 5 to 9 s each on 16 vCPUs (AMD EPYC, Intel Xeon).", "HSE06 band edges of a bulk crystal in our DFT code, 2 runs (2 to 8 atoms): 7 to 11 s each on 16 vCPUs (AMD EPYC, Intel Xeon).", "r²SCAN+rVV10 relaxation of a slab in our DFT code, 5 runs (96 to 240 atoms): 120 to 3,891 s each on 16 vCPUs (AMD EPYC).", "r²SCAN+rVV10 single point of a slab in our DFT code, 5 runs (96 to 240 atoms): 68 to 508 s each on 16 vCPUs (AMD EPYC, Intel Xeon)."]}